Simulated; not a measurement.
{"material": "F-43m InP(110) on Fm-3m Rb₂TeCl₆(110)", "family": "junctions of semiconductors and insulators", "design": {"substrate": "Rb2TeCl6", "film": "InP", "fit": 1}, "method": "One abrupt interface between two stoichiometric slabs in vacuum, at 0 K, with the film strained to the substrate. Each crystal was relaxed beforehand in r²SCAN+rVV10 in VASP. The learned potential PET-MAD ranked its faces and endings, and with D3 chose the arrangement, and but for a ferromagnet set the film's thinning and inner displacements and each slab's far face, which DFT holds as they are. r²SCAN+rVV10 in our DFT code (PAW, 480 eV, dipole correction) relaxed up to 6 Å on each side of the interface, and the same atoms of each slab alone, for up to three pairs of endings. The values are those of the pair with the highest work of separation less what its two cuts cost in the potential. Band edges are those of the unstrained bulk crystals in HSE06, plus any spin–orbit shift from r²SCAN in VASP, lined up by the atoms' potentials in each slab's middle, and followed to the interface along any field there.", "check_against_measurements": {"summary": "The valence offsets were compared with published measurements on 103 pairs, whatever face was measured, and the conduction offsets on 40, many of them derived from measured gaps. They were 0.91 and 0.93 eV off (root mean square). Half of the valence offsets were within 0.38 eV, but 19 missed by over 1 eV, and the worst by 3.9 eV. Sorted afterwards, those with a face that is said to be made neutral by a partly filled plane, or with a warning of a field, did no better than predicting no change, and those with a gap of over 6 eV were about 1.2 eV off. The work and the dipole are unchecked. About a fifth of the library was added after this comparison: most of its magnets, ordered alloys and semimetals, every crystal of over 24 atoms, and those with Pr, Nd or a noble gas.", "properties": {"valence offset": {"bar": "missed, with a mean error in a change of 0.92 eV, against a bar of 0.35 and 1.76 for predicting no change", "least_change_taken_as_resolved": "0.95 eV"}, "conduction offset": {"bar": "missed, with a mean error in a change of 0.70 eV, against a bar of 0.35 and 1.42 for predicting no change", "least_change_taken_as_resolved": "0.95 eV"}}}, "warnings": ["Nothing tests whether the two crystals would react, or whether this interface could be grown. Other faces, endings or oxygen contents can give very different values."], "caution": "Some of these results are doubtful; see the notes after them.", "substrate": {"formula": "Rb2TeCl6", "space_group": "Fm-3m", "lattice_lengths_A": [10.144, 10.144, 10.144], "face": "(110)", "cells_in_the_ending": 1, "outer_planes_before_relaxing": "Cl₂, Rb₂TeCl₂ at 1.8 Å", "hse06_gap_eV": 3.07, "spin_orbit_coupling_included": true, "bare_ionisation_energy_eV": 6.94, "bare_electron_affinity_eV": 3.87}, "film": {"formula": "InP", "space_group": "F-43m", "lattice_lengths_A": [5.886, 5.886, 5.886], "face": "(110)", "cells_in_the_ending": 1, "outer_planes_before_relaxing": "InP, InP at 2.1 Å", "hse06_gap_eV": 1.38, "spin_orbit_coupling_included": true, "bare_ionisation_energy_eV": 5.59, "bare_electron_affinity_eV": 4.21}, "fit": "3 cells of InP(110) on 1 of Rb₂TeCl₆(110), with [1-1-2] along [1-10], in 72.8 Å² and 120 atoms; the film is strained by −0.5% and −0.5% in the plane and +0.5% along its normal", "values": {"valence_offset_eV": 1.87, "conduction_offset_eV": 0.17, "work_of_separation_J_per_m2": 0.58, "shortest_distance_across_A": 2.46, "interface_dipole_eV": 0.52, "alignment": "staggered (type II), with the lower conduction edge in Rb₂TeCl₆ and the higher valence edge in InP"}, "standard_errors": {}, "definitions": {"valence_offset_eV": "The film's valence edge less the substrate's.", "conduction_offset_eV": "The film's conduction edge less the substrate's.", "work_of_separation_J_per_m2": "The energy to part the interface into two relaxed slabs, with the film still strained.", "shortest_distance_across_A": "The shortest distance between an atom of the substrate and one of the film.", "interface_dipole_eV": "How far joining raises the film's levels against the substrate's, from where a common vacuum level puts them."}, "search": ["the learned potential PET-MAD, with D3's dispersion, relaxed 32 placings, and has a work of separation of 0.62 J/m² for this one", "Rb₂TeCl₆ ends, before relaxing and in one cell of its face, in Cl₂, Rb₂TeCl₂ at 1.8 Å", "InP ends, before relaxing and in one cell of its face, in InP, InP at 2.1 Å"], "other_endings": [], "bonding": "shortest distance across 2.46 Å (In–Cl, the film's atom first); contacts within 1.17 times their covalent radii and 0.7 Å of both atoms' shortest: In–Cl 4.1 per nm² at 2.46–2.65 Å, P–Te 1.4 per nm² at 2.59 Å, P–Rb 1.4 per nm² at 3.34 Å", "structure": {"cell_A": [[7.173, 0.0, 0.0], [0.0, 10.144, 0.0], [0.0, 0.0, 57.6]], "symbols": "Cl Cl Rb Rb Te Cl Cl Cl Cl Cl Cl Rb Rb Te Cl Cl Cl Cl Cl Cl Rb Rb Te Cl Cl Cl Cl Cl Cl Rb Rb Te Cl Cl Cl Cl Cl Cl Rb Rb Te Cl Cl Cl Cl Cl Cl Rb Rb Te Cl Cl Cl Cl In P In P In P In P In P In P In P In P In P In P In P In P In P In P In P In P In P In P In P In P In P In P In P In P In P In P In P In P In P In P In P In P In P", "substrate_atoms": 54, "positions_from_the_learned_potential_A": [[1.71, 5.08, 6.69], [5.47, 5.08, 6.7], [0.0, 7.41, 8.68], [0.0, 2.74, 8.67], [3.59, 5.08, 8.34], [3.58, 2.52, 8.44], [3.59, 7.62, 8.45], [5.4, 0.01, 10.2], [1.77, 0.0, 10.2], [5.35, 5.07, 10.26], [1.83, 5.07, 10.26], [3.59, 2.57, 12.02], [3.59, 7.57, 12.03], [0.0, 0.0, 12.05], [7.17, 7.6, 12.09], [0.0, 2.54, 12.09], [1.79, 5.07, 13.84], [5.38, 5.07, 13.84], [1.8, 0.0, 13.84], [5.38, 0.0, 13.84], [0.0, 7.61, 15.63], [7.17, 2.54, 15.63], [3.59, 5.07, 15.63], [3.59, 2.53, 15.63], [3.59, 7.61, 15.63], [5.38, 0.0, 17.42], [1.8, 0.0, 17.42], [5.38, 5.07, 17.43], [1.79, 5.07, 17.43], [3.59, 2.54, 19.22], [3.59, 7.61, 19.22], [0.0, 0.0, 19.22], [0.0, 7.6, 19.22], [0.0, 2.54, 19.22], [1.79, 5.07, 21.01], [5.38, 5.07, 21.01], [1.8, 0.0, 21.02], [5.38, 0.0, 21.02], [7.09, 7.8, 22.87], [7.14, 2.49, 22.77], [3.57, 5.05, 22.76], [3.58, 2.53, 22.79], [3.52, 7.63, 22.77], [5.88, 0.26, 24.92], [2.27, 0.18, 26.3], [5.54, 5.07, 24.53], [1.81, 4.97, 24.62], [4.01, 2.88, 26.36], [3.83, 7.43, 26.02], [0.14, 9.85, 27.44], [0.24, 7.61, 26.47], [7.0, 2.44, 27.98], [2.4, 5.51, 28.11], [4.93, 9.13, 28.38], [3.18, 0.02, 50.25], [0.97, 9.19, 50.91], [7.1, 9.93, 48.68], [4.71, 9.09, 48.58], [3.5, 9.94, 46.48], [1.1, 9.1, 46.54], [7.11, 9.92, 44.42], [4.71, 9.08, 44.42], [3.52, 9.92, 42.33], [1.12, 9.08, 42.33], [7.11, 9.92, 40.24], [4.71, 9.08, 40.24], [3.52, 9.92, 38.15], [1.12, 9.08, 38.15], [7.11, 9.92, 36.06], [4.71, 9.08, 36.06], [3.5, 9.95, 34.01], [1.1, 9.1, 33.94], [7.06, 9.95, 31.84], [4.71, 9.03, 31.98], [3.44, 0.05, 30.16], [1.17, 9.03, 29.72], [5.57, 3.4, 50.25], [3.36, 2.43, 50.91], [2.32, 3.17, 48.68], [7.1, 2.33, 48.58], [5.89, 3.17, 46.48], [3.49, 2.34, 46.54], [2.33, 3.16, 44.42], [7.1, 2.32, 44.42], [5.91, 3.16, 42.33], [3.51, 2.32, 42.33], [2.33, 3.16, 40.24], [7.1, 2.32, 40.24], [5.91, 3.16, 38.15], [3.51, 2.32, 38.15], [2.33, 3.16, 36.06], [7.1, 2.32, 36.06], [5.91, 3.17, 33.98], [3.5, 2.34, 33.97], [2.34, 3.2, 31.84], [7.12, 2.33, 31.91], [5.72, 3.32, 30.05], [3.39, 2.45, 29.67], [0.79, 6.79, 50.25], [5.75, 5.81, 50.91], [4.71, 6.55, 48.68], [2.31, 5.71, 48.58], [1.11, 6.56, 46.48], [5.88, 5.72, 46.54], [4.72, 6.54, 44.42], [2.32, 5.7, 44.42], [1.13, 6.54, 42.33], [5.91, 5.7, 42.33], [4.72, 6.54, 40.24], [2.32, 5.7, 40.24], [1.13, 6.54, 38.15], [5.91, 5.7, 38.15], [4.72, 6.54, 36.06], [2.32, 5.7, 36.06], [1.11, 6.54, 33.97], [5.88, 5.72, 33.95], [4.76, 6.49, 31.75], [2.33, 5.74, 31.91], [0.97, 6.39, 29.87], [5.76, 5.77, 29.55]], "relaxed_positions_A": [[1.71, 5.08, 6.69], [5.47, 5.08, 6.7], [0.0, 7.41, 8.68], [0.0, 2.74, 8.67], [3.59, 5.08, 8.34], [3.58, 2.52, 8.44], [3.59, 7.62, 8.45], [5.4, 0.01, 10.2], [1.77, 0.0, 10.2], [5.35, 5.07, 10.26], [1.83, 5.07, 10.26], [3.59, 2.57, 12.02], [3.59, 7.57, 12.03], [0.0, 0.0, 12.05], [7.17, 7.6, 12.09], [0.0, 2.54, 12.09], [1.79, 5.07, 13.84], [5.38, 5.07, 13.84], [1.8, 0.0, 13.84], [5.38, 0.0, 13.84], [0.0, 7.61, 15.63], [7.17, 2.54, 15.63], [3.59, 5.07, 15.63], [3.59, 2.53, 15.63], [3.59, 7.61, 15.63], [5.38, 0.0, 17.42], [1.8, 0.0, 17.42], [5.38, 5.07, 17.43], [1.79, 5.07, 17.43], [3.59, 2.54, 19.22], [3.59, 7.61, 19.22], [0.0, 0.0, 19.22], [0.0, 7.6, 19.22], [0.0, 2.54, 19.22], [1.79, 5.07, 21.01], [5.38, 5.07, 21.01], [1.8, 0.0, 21.02], [5.38, 0.0, 21.02], [7.08, 7.83, 22.98], [7.14, 2.5, 22.82], [3.57, 5.05, 22.78], [3.58, 2.52, 22.79], [3.52, 7.63, 22.77], [5.86, 0.27, 24.86], [2.28, 0.2, 26.28], [5.52, 5.1, 24.52], [1.8, 4.98, 24.6], [4.05, 2.86, 26.38], [3.82, 7.46, 26.06], [0.17, 9.85, 27.47], [0.24, 7.6, 26.47], [7.07, 2.4, 28.0], [2.41, 5.47, 28.08], [4.96, 9.12, 28.39], [3.18, 0.03, 50.24], [0.97, 9.2, 50.9], [7.1, 9.94, 48.67], [4.7, 9.1, 48.57], [3.5, 9.94, 46.47], [1.1, 9.11, 46.53], [7.11, 9.93, 44.42], [4.71, 9.09, 44.41], [3.52, 9.93, 42.32], [1.12, 9.09, 42.32], [7.11, 9.93, 40.23], [4.71, 9.09, 40.23], [3.52, 9.93, 38.14], [1.12, 9.09, 38.14], [7.11, 9.93, 36.05], [4.71, 9.09, 36.05], [3.5, 9.95, 34.02], [1.1, 9.1, 33.92], [7.06, 9.96, 31.83], [4.7, 9.03, 31.98], [3.45, 0.08, 30.17], [1.19, 9.03, 29.7], [5.57, 3.41, 50.24], [3.36, 2.44, 50.9], [2.32, 3.18, 48.67], [7.1, 2.33, 48.57], [5.89, 3.18, 46.47], [3.49, 2.35, 46.53], [2.33, 3.17, 44.42], [7.1, 2.33, 44.41], [5.91, 3.17, 42.32], [3.51, 2.33, 42.32], [2.33, 3.17, 40.23], [7.1, 2.33, 40.23], [5.91, 3.17, 38.14], [3.51, 2.33, 38.14], [2.33, 3.17, 36.05], [7.1, 2.33, 36.05], [5.9, 3.18, 33.99], [3.5, 2.35, 33.95], [2.34, 3.21, 31.82], [7.12, 2.34, 31.91], [5.7, 3.33, 30.07], [3.37, 2.47, 29.63], [0.79, 6.79, 50.24], [5.75, 5.82, 50.9], [4.71, 6.56, 48.67], [2.31, 5.72, 48.57], [1.11, 6.56, 46.47], [5.88, 5.73, 46.53], [4.72, 6.55, 44.42], [2.32, 5.71, 44.41], [1.13, 6.55, 42.32], [5.9, 5.71, 42.32], [4.72, 6.55, 40.23], [2.32, 5.71, 40.23], [1.13, 6.55, 38.14], [5.9, 5.71, 38.14], [4.72, 6.55, 36.05], [2.32, 5.71, 36.05], [1.11, 6.55, 33.97], [5.88, 5.72, 33.92], [4.77, 6.48, 31.71], [2.32, 5.75, 31.9], [0.96, 6.37, 29.85], [5.74, 5.77, 29.48]], "largest_force_eV_per_A": 0.048}, "notes_on_the_results": {"known_limit": "An outer plane is only partly filled on Rb₂TeCl₆(110) (which keeps Cl₂ of a plane of Cl₄). Such a face's bare levels may be far from a real surface's, and so may the line-up where the crystals hardly bond. The comparison with measurements didn't count these among its partly filled polar planes. The crystals have begun to react or mix, which the values include, where atoms have lost at least half of their shortest bonds to their own crystal and are bonded to the other: 1 Cl of Rb₂TeCl₆ (from Te to In). Our DFT code often warns that a k-mesh, which is shifted off Γ, lacks the crystal's symmetry. For 107 bulk crystals with that warning, the HSE06 gaps were within 0.1 eV of VASP's. Its effect on the slabs is untested.", "warnings": ["The interface has rearranged, moving an atom of Cl in Rb₂TeCl₆ by 4.7 Å. The work includes that, and another search could end elsewhere."]}, "run_times": ["structure search with the learned potential PET-MAD and D3 (120 atoms): 281 s on 16 vCPUs (Intel Xeon).", "r²SCAN+rVV10 potentials and edges of a bulk crystal in our DFT code, 2 runs (2 to 9 atoms): 5 to 13 s each on 16 vCPUs (AMD EPYC, Intel Xeon).", "HSE06 band edges of a bulk crystal in our DFT code, 2 runs (2 to 9 atoms): 7 to 19 s each on 16 vCPUs (AMD EPYC, Intel Xeon).", "r²SCAN+rVV10 relaxation of a slab in our DFT code, 3 runs (54 to 120 atoms): 20 to 184 s each on 16 vCPUs (AMD EPYC).", "r²SCAN+rVV10 single point of a slab in our DFT code, 3 runs (54 to 120 atoms): 28 to 96 s each on 16 vCPUs (AMD EPYC, Intel Xeon)."]}